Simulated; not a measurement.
{"series": "Core-level shifts of Sb in wurtzite GaN", "what_changes": "its site, its partner and the charge", "about": "These values are gathered from the members' own records, and the series may have further members that aren't given here. A pair of members is compared in the methods that have both. The methods disagree on it if two put it in opposite orders, each by more than any stated margin, and it's otherwise too close to tell if one is within that margin. Signs are counted likewise. A percentage is null where the mean size is within the margin. Agreement between methods doesn't show that they're right.", "quantities": [{"quantity": "its Sb 3d shift, against the line of Sb_Ga(+2) in the same crystal, in eV", "methods_and_checks": ["Each is a ΔSCF shift in VASP, with a whole core hole, on r²SCAN's structure in a cell of 156 sites, and is positive for a higher binding energy. A small v is a vacancy. This method missed its lab check: r²SCAN's shifts of hosts' atoms were a mean 56% off those measured for the same bonds at surfaces, at interfaces and in films, mostly too large at charged defects and too small at neutral ones, and its shifts of guests were 89% off. That of Si–H in silicon had the wrong sign, and no metal's line was checked."], "members": [{"member": "Sb_Ga(0)", "note": "The Sb has 4 N at 2.09 to 2.67 Å.", "r²SCAN": -2.2, "HSE06": -2.21, "PBEsol": -2.11}, {"member": "Sb_N(0)", "note": "The Sb has 4 Ga at 2.37 to 2.38 Å.", "r²SCAN": -4.64, "HSE06": -4.81, "PBEsol": -4.38}], "agreement": {"margin": 0.1, "all methods": {"on_each_member's_sign": {"agree": 2, "disagree": 0}, "on_each_pair's_order": {"agree": 1, "disagree": 0}}, "HSE06 against r²SCAN": {"on_each_member's_sign": {"agree": 2, "disagree": 0}, "on_each_pair's_order": {"agree": 1, "disagree": 0}, "mean_difference": -0.09, "mean_absolute_difference_as_percent_of_the_mean_size": 2.6, "mean_absolute_difference_in_changes_between_members_as_percent_of_their_mean_size": 6.6}, "PBEsol against r²SCAN": {"on_each_member's_sign": {"agree": 2, "disagree": 0}, "on_each_pair's_order": {"agree": 1, "disagree": 0}, "mean_difference": 0.175, "mean_absolute_difference_as_percent_of_the_mean_size": 5.1, "mean_absolute_difference_in_changes_between_members_as_percent_of_their_mean_size": 7.0}}}]}